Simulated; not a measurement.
{"property": "migration barrier, by several methods", "host": "Si", "host_structure": "diamond-cubic", "defect": "interstitial H", "charge": 1, "unpaired_electrons": 0, "definition": "The highest point of the lowest path that was found on which the guest can travel without end in at least one direction, counted from the defect's lowest form (a form is a relaxed local minimum), at a fixed charge and spin. As for diffusion in equilibrium, the path needn't pass through that form, though a guest that starts there has to get out of it first. The guest may take a host atom's site while that atom stays beside it (within 3.3 Å for the lowest form, unless the path has a lower one, and about 4.7 Å on the way, or 0.3 Å more in the larger cell). It leaves out the energy to form the defect, and any trapping at others. That path is r²SCAN's, for travel in all three dimensions. A rough first look in r²SCAN tried the charges +1 and −1. This one was taken as the lowest of those over part of the gap. It needn't be the stable one at a given Fermi level.", "in_every_method": "The structures are r²SCAN's, in fixed supercells on the host's r²SCAN lattice, and the other methods' values are at those. A method shares the doubts of those that it builds on. There is no zero-point, thermal or spin–orbit term, and the two functionals have no added dispersion term. The values are for supercells with no spin polarisation, and a state with opposite moments on two parts of the defect can be lower. A charged cell has a uniform background, and no correction, which would nearly cancel in a barrier.", "check_against_measurements": "The measured barriers were of guests and vacancies, mostly in silicon, all under 2.1 eV, and none of a halogen. RPA+ and CCSD(T) came no nearer than r²SCAN. The search can miss a lower form or path, which no later method would mend, and a measured barrier can include trapping or be along a harder direction.", "methods": [{"method": "r²SCAN", "program": "dft", "how": "Plane-wave PAW DFT, on the host's r²SCAN lattice, with the supercell fixed and all atoms free. Forms were relaxed from many starts and joined by climbing-image elastic bands, in r²SCAN at 420 eV, in 64 sites with 2×2×2 k-points. The search then went on from its low forms and hops in 216 sites with one mean-value k-point. In all it took 34 relaxations and 13 bands in r²SCAN. r²SCAN's barrier is from single points on the deciding structures, at 520 eV with 2×2×2 k-points. Those runs were made earlier, and aren't among the times below.", "known_error": "It missed 20 measured barriers in covalent semiconductors by 0.11 eV on average (at worst 0.75 too low).", "barrier_eV": 0.48}, {"method": "HSE06", "program": "dft", "how": "r²SCAN's value, plus the change from r²SCAN to HSE06 in self-consistent single points, in 64 sites at 520 eV with 2×2×2 k-points.", "known_error": "It missed 20 measured barriers in covalent semiconductors by 0.14 eV on average (at worst 0.76 too low).", "barrier_eV": 0.51}, {"method": "RPA+ on r²SCAN's orbitals", "program": "dft", "how": "r²SCAN's value, plus the change from r²SCAN to exact exchange with random-phase correlation and a local short-range correction, evaluated once on r²SCAN's orbitals. That is for the whole cell of 64 sites at 500 eV, without the cores' correlation, at the one k-point (½, ½, 0).", "known_error": "It missed 19 measured barriers in covalent semiconductors by 0.11 eV on average (at worst 0.78 too low). Another k-point moved its change by up to 0.24 eV in a test with a small gap, and by 0.03 or less in four others.", "barrier_eV": 0.51, "each_run_with_its_scf": ["13.5 minutes on 32 vCPUs, with 13 GiB", "11.5 minutes on 32 vCPUs, with 13 GiB"]}, {"method": "RPA+ on HSE06's orbitals", "program": "dft", "how": "HSE06's value, plus the change from HSE06 to exact exchange with random-phase correlation and a local short-range correction, evaluated once on HSE06's orbitals. That is for the whole cell of 64 sites at 500 eV, without the cores' correlation, at the one k-point (½, ½, 0).", "known_error": "It missed 20 measured barriers in covalent semiconductors by 0.11 eV on average (at worst 0.77 too low). Other k-points moved its change by up to 0.05 eV in five hops in Si and Ge.", "barrier_eV": 0.51, "each_run_with_its_scf": ["9.2 minutes on 32 vCPUs, with 17 GiB", "8.7 minutes on 32 vCPUs, with 17 GiB"]}, {"method": "CCSD(T) embedded in RPA+", "program": "dft", "how": "The value in RPA+ on HSE06's orbitals, plus the change when coupled cluster with singles, doubles and perturbative triples replaces it for 62 electrons on and around 1 H and 10 Si, in the same cell and at the same k-point. It keeps about 8 to 11 virtual natural orbitals for each occupied one, with an MP2 correction for more. The rest of the crystal stays in RPA+.", "known_error": "It missed 20 measured barriers in covalent semiconductors by 0.11 eV on average (at worst 0.73 too low). A larger region or more virtual orbitals moved it by up to 0.03 eV in five simple closed-shell hops.", "barrier_eV": 0.46, "each_run_with_its_scf_and_rpa": ["75.5 minutes on 32 vCPUs, with 39 GiB", "66.9 minutes on 32 vCPUs, with 38 GiB"]}], "warnings_in_those_runs": {"correlation_precision": "With these settings, the correlated method runs partly below double precision."}, "structures": {"about": "r²SCAN's places in the smaller cell, in Å, of the atoms near the change, at the minimum and then at the saddle, where like atoms are paired by nearness. The saddle needn't lie beside the minimum, so the arrows needn't show a single hop, and an atom's periodic image may be nearer to the guest than the place that is shown. A star marks CCSD(T)'s region.", "unit_cell_ang": [[5.444, 0.0, 0.0], [0.0, 5.444, 0.0], [0.0, 0.0, 5.444]], "supercell_ang": [[0.0, -10.888, 0.0], [-10.888, 0.0, 0.0], [0.0, 0.0, -10.888]], "atoms": ["H* 0.00 0.00 0.00 → 0.67 -0.65 -0.64", "Si* -0.98 -0.89 -0.87 → -0.89 -0.65 -0.64", "Si* 0.85 0.94 0.95 → 0.64 0.75 0.76", "Si* 0.64 -2.08 -2.07 → 0.64 -2.06 -2.05", "Si* 2.04 2.13 -0.66 → 1.98 2.08 -0.65", "Si* 2.04 -0.68 2.14 → 1.98 -0.67 2.09", "Si* 1.98 -3.38 -0.63 → 1.98 -3.39 -0.63", "Si* 1.97 -0.65 -3.37 → 1.98 -0.64 -3.38", "Si* -2.16 0.73 -2.06 → -2.12 0.77 -2.06", "Si* -2.16 -2.07 0.75 → -2.12 -2.07 0.78", "Si* -0.77 2.12 2.13 → -0.78 2.08 2.09", "Si 3.35 -2.02 0.71 → 3.34 -2.02 0.72", "Si 3.34 0.70 -2.00 → 3.34 0.71 -2.00"]}, "run_times": ["r²SCAN single point, in the DFT code, 2 runs (65 atoms): 13 to 14 s each on 16 vCPUs (AMD EPYC).", "HSE06 single point, in the DFT code, 2 runs (65 atoms): 62 to 64 s each on 16 vCPUs (AMD EPYC).", "RPA+ single point, in the DFT code, 4 runs (65 atoms): 522 to 810 s each on 32 vCPUs (Intel Xeon).", "CCSD(T) within RPA+ single point, in the DFT code, 2 runs (65 atoms): 4,015 to 4,532 s each on 32 vCPUs (Intel Xeon)."]}